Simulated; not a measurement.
{"series": "Thermal ALD from Ni(acac)2 and Al(N(CH3)2)3 and then H2", "what_changes": "the film or its face", "about": "These values are gathered from the members' own records, and the series may have further members that aren't given here. A pair of members is compared in the methods that have both. The methods disagree on it if two put it in opposite orders, each by more than any stated margin, and it's otherwise too close to tell if one is within that margin. Signs are counted likewise. A percentage is null where the mean size is within the margin. Agreement between methods doesn't show that they're right.", "quantities": [{"quantity": "the lowest temperature at which one dose of the precursor by itself leaves a C atom a nm² in broken ligands, in K", "methods_and_checks": ["Our own mean-field simulations of thermal ALD on one face of the film, every 25 °C from 50 to 650 °C, with rate constants from plane-wave DFT: rev-vdW-DF2's structures and vibrations, and each functional's single points. Doses are 10 Pa of the precursor for 2 s and 100 Pa of each co-reactant for 10 s. optB88-vdW is close kin to rev-vdW-DF2, and RPBE has no dispersion, which can give a molecule a false barrier to landing. The model has only the film's own surface and buries free carbon only where a quantity says so, so it can miss the decomposition that ends a real window. It assumes that by-products never return, so that an uphill cycle can run, that a dose of Si or B limits itself, and that just one layer of a compound film can react in a cycle, and mixes freely. It also assumes that H and a co-reactant's own species don't crowd the precursor's, though in DFT's layers they do. Many windows rest on that, so a note gives rev-vdW-DF2's value with shared crowding where it differs. Each cycle has its own list of steps, whose choice can change a carbon-bearing precursor's growth hundreds of times, and decide whether there is any. A full layer can jam, since a step's products need their whole size in it, which can give a false lack of growth. Growth can be very sensitive to those sizes: making one residue 7% smaller cut one cycle's a hundredfold, and giving fragments that differ only in H their own sizes, in place of one, moved some onsets by over 200 K, in several functionals alike. Growth counts as the film's where it's near its composition, the precursor doesn't go on depositing with its residues, and no one foreign solid stays favoured, with over one atom a nm² of its foreign elements on the face, through all the doses (in unlimited growth, the precursor's) of the last cycle, or of most of the last ones where they swing. One usually is after some dose, so a real film may be impure. Growth doesn't count as self-limited where a longer dose of the precursor, or of a co-reactant with Al or Zn, was found to raise the deposit steeply, to several layers. All four functionals put every checked deposition from a halide, a carbonyl or RuO4 too far uphill, by about half of its enthalpy's mean size, so a lack of growth, or etching, may be false even where they agree. This model missed our pass mark against published processes (70% of each outcome right, and temperatures within 50 K, better than guessing their median and 75% in order). So did an earlier version, whose cases guided its changes. It ran at its own doses, on flat faces, and is fitted to no case, but wasn't built blind to any. Growth counted, self-limited or not, at any temperature that the paper tried, unless one foreign solid stayed favoured. The figures are rev-vdW-DF2's. Its new cases are too few for a pass. Of 6 processes that grew the metal, it grew it in 3, but all of those are just old cases with one more dose. In 6 that grew an oxide or a nitride, it grew no metal, but nothing else either. For 7 precursors, its temperatures of decomposition were a mean 219 K from the published ones (42% of the absolute temperature; +162 K with its sign), or 120 K (23%; +40 K) if their carbon can become graphite, against 85 K for guessing their median. Many of the published ones are only upper bounds, and one is disputed. On the old cases, which are no test of the changes, it grew the metal in 19 of the 24 that did (RPBE in 4, and rev-vdW-DF2 in 2 if every adsorbate crowds every other), and wrongly in 3 of the 11 that didn't. It was off by 78 K (16%; +58 K) in 18 lowest reported temperatures of growth, against 47 K for guessing, and by 267 K (50%; +255 K) in 8 of decomposition, or 126 K (24%; +37 K) with graphite, against 86 K. Temperatures outside 50 to 650 °C count as those ends, and without graphite 9 of the 15 precursors didn't decompose below 650 °C. Most of the processes that grew the metal burn the ligands of Ru, Rh or Ir, and none confirms the model's growth from a chloride, or of a silicide or an aluminide. The model also missed our pass mark on published processes for Co, Cu, Ni, Pt, W and four nitrides, with no silicide or aluminide among them. They were listed beforehand, but the model was then changed after runs on closely related cycles, and a few weren't calculated. In rev-vdW-DF2 it grew the metal in 13 of 15 that did (7 if every adsorbate crowds every other, and 4 in RPBE), though two of those were only a Cu precursor's own decomposition. The count stayed at 13 until more of nitrogen's steps were added, which made it 14, but that came after these results had been seen, so the gain is no test. It grew the metal in just 2 of 12 more that had been set aside as poorer tests. It grew a conducting nitride in 2 of 10 that did, and only from 450 °C. Of 28 that gave an oxide, another nitride or nothing, it wrongly grew the conductor in 11 (4 with that crowding), and nothing in 14. With O₂ or O₃ as the only co-reactant, all 12 processes of Co, Cu, Ni and W really gave oxides, but it gave the metal in 7. It was off by a mean 122 K (23% of the absolute temperature; +89 K with its sign) in 11 lowest reported temperatures of growth, most of all on the nitrides, against 79 K for guessing their median. In 11 temperatures of decomposition, many only bounds and none on Cu or Ni, it was off by 264 K (51%; +264 K), or 135 K (26%; +84 K) with graphite, against 66 K. Those figures count as 650 °C the 2 that didn't grow below that, and the 7 that didn't decompose (1 with graphite)."], "members": [{"member": "NiAl(100)", "note": "Perhaps lower in rev-vdW-DF2, r²SCAN+rVV10, optB88-vdW and RPBE. As the precursor lands, a ligand already lets go of much of its hold on the metal, so its binding includes that, and its first barriers aren't those of the whole molecule. Whether a search finds such a form is partly chance, and can make similar precursors' binding differ by over 2 eV. The precursor's carbon has no sink in the model's main runs, so any that stays shuts the face, and limits the growth by assumption. A lack of deposition by the precursor alone, or a window's upper end, is therefore no sign that it's stable. In the other limit, if its carbon can also become graphite with no barrier, which may be too easy, the precursor alone still stops up to 650 °C in rev-vdW-DF2. Other residues, or fragments that don't reach bare C, can still shut the face, so that is no sign of stability either. Near or below the simulated amounts of O*, DFT's layers rebuild the face or react, so their saturation is unsure, and a real face may go on reacting.", "rev-vdW-DF2": 323.0, "r²SCAN+rVV10": 323.0, "optB88-vdW": 323.0, "RPBE": 323.0}, {"member": "NiAl(110)", "note": "None up to 923 K in RPBE. Perhaps lower in rev-vdW-DF2, r²SCAN+rVV10 and optB88-vdW. The precursor's carbon has no sink in the model's main runs, so any that stays shuts the face, and limits the growth by assumption. A lack of deposition by the precursor alone, or a window's upper end, is therefore no sign that it's stable. In the other limit, if its carbon can also become graphite with no barrier, which may be too easy, the precursor alone still stops up to 650 °C in rev-vdW-DF2. Other residues, or fragments that don't reach bare C, can still shut the face, so that is no sign of stability either. Near or below the simulated amounts of O*, DFT's layers rebuild the face or react, so their saturation is unsure, and a real face may go on reacting.", "rev-vdW-DF2": 323.0, "r²SCAN+rVV10": 323.0, "optB88-vdW": 323.0}, {"member": "Ni₂Al₃(10-11)", "note": "Perhaps lower in rev-vdW-DF2, r²SCAN+rVV10, optB88-vdW and RPBE. As the precursor lands, a ligand already lets go of much of its hold on the metal, so its binding includes that, and its first barriers aren't those of the whole molecule. Whether a search finds such a form is partly chance, and can make similar precursors' binding differ by over 2 eV. The precursor's carbon has no sink in the model's main runs, so any that stays shuts the face, and limits the growth by assumption. A lack of deposition by the precursor alone, or a window's upper end, is therefore no sign that it's stable. In the other limit, if its carbon can also become graphite with no barrier, which may be too easy, the precursor alone still stops up to 650 °C in rev-vdW-DF2. Other residues, or fragments that don't reach bare C, can still shut the face, so that is no sign of stability either. Near or below the simulated amounts of O*, DFT's layers rebuild the face or react, so their saturation is unsure, and a real face may go on reacting.", "rev-vdW-DF2": 323.0, "r²SCAN+rVV10": 323.0, "optB88-vdW": 323.0, "RPBE": 323.0}], "agreement": {"margin": 25.0, "all methods but RPBE": {"on_each_member's_sign": {"agree": 3, "disagree": 0}, "on_each_pair's_order": {"agree": 0, "disagree": 0, "too_close_to_tell": 3}}, "all methods": {"on_each_member's_sign": {"agree": 3, "disagree": 0}, "on_each_pair's_order": {"agree": 0, "disagree": 0, "too_close_to_tell": 3}}, "r²SCAN+rVV10 against rev-vdW-DF2": {"on_each_member's_sign": {"agree": 3, "disagree": 0}, "on_each_pair's_order": {"agree": 0, "disagree": 0, "too_close_to_tell": 3}, "mean_difference": 0.0, "mean_absolute_difference_as_percent_of_the_mean_size": 0.0, "mean_absolute_difference_in_changes_between_members_as_percent_of_their_mean_size": null}, "optB88-vdW against rev-vdW-DF2": {"on_each_member's_sign": {"agree": 3, "disagree": 0}, "on_each_pair's_order": {"agree": 0, "disagree": 0, "too_close_to_tell": 3}, "mean_difference": 0.0, "mean_absolute_difference_as_percent_of_the_mean_size": 0.0, "mean_absolute_difference_in_changes_between_members_as_percent_of_their_mean_size": null}, "RPBE against rev-vdW-DF2": {"on_each_member's_sign": {"agree": 2, "disagree": 0}, "on_each_pair's_order": {"agree": 0, "disagree": 0, "too_close_to_tell": 1}, "mean_difference": 0.0, "mean_absolute_difference_as_percent_of_the_mean_size": 0.0, "mean_absolute_difference_in_changes_between_members_as_percent_of_their_mean_size": null}}}, {"quantity": "the width of the film's window of self-limited growth up to 400 °C, in K (25 for each temperature in it)", "methods_and_checks": ["Our own mean-field simulations of thermal ALD on one face of the film, every 25 °C from 50 to 650 °C, with rate constants from plane-wave DFT: rev-vdW-DF2's structures and vibrations, and each functional's single points. Doses are 10 Pa of the precursor for 2 s and 100 Pa of each co-reactant for 10 s. optB88-vdW is close kin to rev-vdW-DF2, and RPBE has no dispersion, which can give a molecule a false barrier to landing. The model has only the film's own surface and buries free carbon only where a quantity says so, so it can miss the decomposition that ends a real window. It assumes that by-products never return, so that an uphill cycle can run, that a dose of Si or B limits itself, and that just one layer of a compound film can react in a cycle, and mixes freely. It also assumes that H and a co-reactant's own species don't crowd the precursor's, though in DFT's layers they do. Many windows rest on that, so a note gives rev-vdW-DF2's value with shared crowding where it differs. Each cycle has its own list of steps, whose choice can change a carbon-bearing precursor's growth hundreds of times, and decide whether there is any. A full layer can jam, since a step's products need their whole size in it, which can give a false lack of growth. Growth can be very sensitive to those sizes: making one residue 7% smaller cut one cycle's a hundredfold, and giving fragments that differ only in H their own sizes, in place of one, moved some onsets by over 200 K, in several functionals alike. Growth counts as the film's where it's near its composition, the precursor doesn't go on depositing with its residues, and no one foreign solid stays favoured, with over one atom a nm² of its foreign elements on the face, through all the doses (in unlimited growth, the precursor's) of the last cycle, or of most of the last ones where they swing. One usually is after some dose, so a real film may be impure. Growth doesn't count as self-limited where a longer dose of the precursor, or of a co-reactant with Al or Zn, was found to raise the deposit steeply, to several layers. All four functionals put every checked deposition from a halide, a carbonyl or RuO4 too far uphill, by about half of its enthalpy's mean size, so a lack of growth, or etching, may be false even where they agree. This model missed our pass mark against published processes (70% of each outcome right, and temperatures within 50 K, better than guessing their median and 75% in order). So did an earlier version, whose cases guided its changes. It ran at its own doses, on flat faces, and is fitted to no case, but wasn't built blind to any. Growth counted, self-limited or not, at any temperature that the paper tried, unless one foreign solid stayed favoured. The figures are rev-vdW-DF2's. Its new cases are too few for a pass. Of 6 processes that grew the metal, it grew it in 3, but all of those are just old cases with one more dose. In 6 that grew an oxide or a nitride, it grew no metal, but nothing else either. For 7 precursors, its temperatures of decomposition were a mean 219 K from the published ones (42% of the absolute temperature; +162 K with its sign), or 120 K (23%; +40 K) if their carbon can become graphite, against 85 K for guessing their median. Many of the published ones are only upper bounds, and one is disputed. On the old cases, which are no test of the changes, it grew the metal in 19 of the 24 that did (RPBE in 4, and rev-vdW-DF2 in 2 if every adsorbate crowds every other), and wrongly in 3 of the 11 that didn't. It was off by 78 K (16%; +58 K) in 18 lowest reported temperatures of growth, against 47 K for guessing, and by 267 K (50%; +255 K) in 8 of decomposition, or 126 K (24%; +37 K) with graphite, against 86 K. Temperatures outside 50 to 650 °C count as those ends, and without graphite 9 of the 15 precursors didn't decompose below 650 °C. Most of the processes that grew the metal burn the ligands of Ru, Rh or Ir, and none confirms the model's growth from a chloride, or of a silicide or an aluminide. The model also missed our pass mark on published processes for Co, Cu, Ni, Pt, W and four nitrides, with no silicide or aluminide among them. They were listed beforehand, but the model was then changed after runs on closely related cycles, and a few weren't calculated. In rev-vdW-DF2 it grew the metal in 13 of 15 that did (7 if every adsorbate crowds every other, and 4 in RPBE), though two of those were only a Cu precursor's own decomposition. The count stayed at 13 until more of nitrogen's steps were added, which made it 14, but that came after these results had been seen, so the gain is no test. It grew the metal in just 2 of 12 more that had been set aside as poorer tests. It grew a conducting nitride in 2 of 10 that did, and only from 450 °C. Of 28 that gave an oxide, another nitride or nothing, it wrongly grew the conductor in 11 (4 with that crowding), and nothing in 14. With O₂ or O₃ as the only co-reactant, all 12 processes of Co, Cu, Ni and W really gave oxides, but it gave the metal in 7. It was off by a mean 122 K (23% of the absolute temperature; +89 K with its sign) in 11 lowest reported temperatures of growth, most of all on the nitrides, against 79 K for guessing their median. In 11 temperatures of decomposition, many only bounds and none on Cu or Ni, it was off by 264 K (51%; +264 K), or 135 K (26%; +84 K) with graphite, against 66 K. Those figures count as 650 °C the 2 that didn't grow below that, and the 7 that didn't decompose (1 with graphite)."], "members": [{"member": "NiAl(100)", "note": "As the precursor lands, a ligand already lets go of much of its hold on the metal, so its binding includes that, and its first barriers aren't those of the whole molecule. Whether a search finds such a form is partly chance, and can make similar precursors' binding differ by over 2 eV. The precursor's carbon has no sink in the model's main runs, so any that stays shuts the face, and limits the growth by assumption. A lack of deposition by the precursor alone, or a window's upper end, is therefore no sign that it's stable. In the other limit, if its carbon can also become graphite with no barrier, which may be too easy, the precursor alone still stops up to 650 °C in rev-vdW-DF2. Other residues, or fragments that don't reach bare C, can still shut the face, so that is no sign of stability either. Near or below the simulated amounts of O*, DFT's layers rebuild the face or react, so their saturation is unsure, and a real face may go on reacting.", "rev-vdW-DF2": 0.0, "r²SCAN+rVV10": 0.0, "optB88-vdW": 0.0, "RPBE": 0.0}, {"member": "NiAl(110)", "note": "The precursor's carbon has no sink in the model's main runs, so any that stays shuts the face, and limits the growth by assumption. A lack of deposition by the precursor alone, or a window's upper end, is therefore no sign that it's stable. In the other limit, if its carbon can also become graphite with no barrier, which may be too easy, the precursor alone still stops up to 650 °C in rev-vdW-DF2. Other residues, or fragments that don't reach bare C, can still shut the face, so that is no sign of stability either. Near or below the simulated amounts of O*, DFT's layers rebuild the face or react, so their saturation is unsure, and a real face may go on reacting.", "rev-vdW-DF2": 0.0, "r²SCAN+rVV10": 0.0, "optB88-vdW": 0.0, "RPBE": 0.0}, {"member": "Ni₂Al₃(10-11)", "note": "As the precursor lands, a ligand already lets go of much of its hold on the metal, so its binding includes that, and its first barriers aren't those of the whole molecule. Whether a search finds such a form is partly chance, and can make similar precursors' binding differ by over 2 eV. The precursor's carbon has no sink in the model's main runs, so any that stays shuts the face, and limits the growth by assumption. A lack of deposition by the precursor alone, or a window's upper end, is therefore no sign that it's stable. In the other limit, if its carbon can also become graphite with no barrier, which may be too easy, the precursor alone still stops up to 650 °C in rev-vdW-DF2. Other residues, or fragments that don't reach bare C, can still shut the face, so that is no sign of stability either. Near or below the simulated amounts of O*, DFT's layers rebuild the face or react, so their saturation is unsure, and a real face may go on reacting.", "rev-vdW-DF2": 0.0, "r²SCAN+rVV10": 0.0, "optB88-vdW": 0.0, "RPBE": 0.0}], "agreement": {"margin": 25.0, "all methods but RPBE": {"on_each_member's_sign": {"agree": 0, "disagree": 0, "too_close_to_tell": 3}, "on_each_pair's_order": {"agree": 0, "disagree": 0, "too_close_to_tell": 3}}, "all methods": {"on_each_member's_sign": {"agree": 0, "disagree": 0, "too_close_to_tell": 3}, "on_each_pair's_order": {"agree": 0, "disagree": 0, "too_close_to_tell": 3}}, "r²SCAN+rVV10 against rev-vdW-DF2": {"on_each_member's_sign": {"agree": 0, "disagree": 0, "too_close_to_tell": 3}, "on_each_pair's_order": {"agree": 0, "disagree": 0, "too_close_to_tell": 3}, "mean_difference": 0.0, "mean_absolute_difference_as_percent_of_the_mean_size": null, "mean_absolute_difference_in_changes_between_members_as_percent_of_their_mean_size": null}, "optB88-vdW against rev-vdW-DF2": {"on_each_member's_sign": {"agree": 0, "disagree": 0, "too_close_to_tell": 3}, "on_each_pair's_order": {"agree": 0, "disagree": 0, "too_close_to_tell": 3}, "mean_difference": 0.0, "mean_absolute_difference_as_percent_of_the_mean_size": null, "mean_absolute_difference_in_changes_between_members_as_percent_of_their_mean_size": null}, "RPBE against rev-vdW-DF2": {"on_each_member's_sign": {"agree": 0, "disagree": 0, "too_close_to_tell": 3}, "on_each_pair's_order": {"agree": 0, "disagree": 0, "too_close_to_tell": 3}, "mean_difference": 0.0, "mean_absolute_difference_as_percent_of_the_mean_size": null, "mean_absolute_difference_in_changes_between_members_as_percent_of_their_mean_size": null}}}]}